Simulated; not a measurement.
{"property": "binding of a point defect to a dislocation", "host": "W", "host_structure": "bcc", "dislocation": "1/2⟨111⟩ screw dislocation", "burgers_vector": "1/2⟨111⟩, 2.73 Å long", "line": "⟨111⟩", "defect": "Zn in place of W", "series": ["Substitutes for W, and its vacancy, at the 1/2⟨111⟩ screw dislocation in W, by defect", "Zn in place of W at the dislocations of W, by dislocation", "Substitutional Zn at the 1/2⟨111⟩ screw dislocation in bcc elements, by host"], "definition": "The defect's energy in the perfect crystal less that at its best place found at the core, each over the same cell without it, so that a positive value means attraction. The defect is defined by the atoms added and removed, and may take any shape.", "cell": "A periodic cell of 693 atoms, 8.2 Å long along the line, has two straight dislocations of opposite sign. Each lies 24 Å from the nearest other, and the cell was strained to cancel its mean normal stresses across the line, which leaves shear stresses of up to 0.2 GPa. One dislocation takes the defect.", "method": "Plane-wave PAW DFT in our DFT code, at 0 K, with no vibrations or spin–orbit coupling. Every run has a cutoff of 330 eV (the middle of its fade, and below the program's default for many elements), with our DFT code's larger frozen core for W, and Gaussian smearing of 0.25 eV. PBEsol relaxed the structures, at its own lattice. The values in r²SCAN and RPBE are single points on those, scaled to each one's own volume. Each supercell's energy follows our DFT code's search for lower electronic states, magnetic ones included. The reference is a perfect supercell of 216 atoms with the same length along the line. Forces are under 0.02 eV/Å, with the atoms over 11 Å across the line from the defect held, on a 1×1×2 k-mesh that is shifted by a quarter step. Half-shifted meshes of 2×2×8 and 3×3×8 in the two cells, run from the same moments with no new search, change PBEsol's binding by -0.01 eV, which is added to each method's value. They also decide between places within 0.08 eV.", "search": "At the core the learned potential PET-MAD made 22 relaxations, from unlike sites and from random leaps. DFT relaxed 4 structures: the lowest of those and some sites picked for their strain or bonding. The perfect crystal was searched likewise, with 1 in DFT.", "known_errors": "This kind of calculation narrowly missed its check against measurements. r²SCAN gave 9 of 13 bindings within a factor of 1.5 (median error 18%), while H in Al, N in Fe, O in Ta and Ag in Al were 36 to 70% too weak. Differences between like cases had 13 of 16 signs right, but a median error of 53%, where 50% was allowed. That covers only the hosts Al, Fe, Ni, Cu, Ag, Ta and W. In a test with embedded-atom potentials, this cell bound a vacancy 0% more strongly in W and 6% more strongly in Fe than a cell over twice as wide. In 5 DFT repeats, a line at least half as long again changed the binding by 0.015 eV (3%) on average. In 11 random cases, a search twice as wide and from another seed changed none by over 0.03 eV (3%). On nine bindings in Al, Cu, Mo and W, eight of them in smaller cells, r²SCAN in VASP differed by 0.012 eV (2%) on average, and by at most 0.035 eV (9%). On 27 in Al, Nb and Ta it differed by 0.029 eV (4%) on average, and most for Fe, whose moments differed too: by 0.12 eV (14%) in Ta, and by 0.23 eV in Nb, where our DFT code found no binding. In 58 tests of r²SCAN, PBEsol and RPBE on small cells, these settings gave forces within 0.5% of those at 600 eV with the default cores.", "binding_energy_eV": {"PBEsol": 0.73, "r²SCAN": 0.77, "RPBE": 0.69}, "agreement": "All find attraction. They span 0.08 eV, or 11% of their mean size.", "by_place": {"about": "PBEsol's binding at each unlike place that it relaxed, on the relaxations' mesh, plus the finer meshes' change of the best place's binding. So the other rows can be 0.1 eV off.", "columns": ["x from the core's middle (Å)", "y", "the clean site's volume (% over the crystal's)", "nearest atoms", "binding (eV)"], "rows": [[0.0, 1.5, 3.4, "12 W at 2.65–3.27 Å", 0.73], [2.7, 1.5, 1.4, "12 W at 2.65–3.14 Å", 0.59], [-14.2, -9.7, 0.1, "14 W at 2.75–3.14 Å", 0.04], [-12.9, -12.0, 0.1, "14 W at 2.75–3.13 Å", 0.04, "between the dislocations"]]}, "structures_in_PBEsol": {"about": "Of the main states. Atoms are given in Å from the guest, with z along the line, and at the core y normal to {110}. The crystal's nearest neighbours are 2.73 Å apart. A Löwdin charge depends on its basis, and suits only a comparison of the two places.", "clean_core": {"atoms_unlike_the_crystal's_by_common_neighbour_analysis_in_2.73_ang_of_line": {"other": 3}}, "at_the_core": {"ang_from_the_core's_middle": 1.5, "clean_site's_Voronoi_volume_percent_over_the_crystal's": 3.4, "nearest_atoms": "12 W at 2.65–3.27 Å", "ang_off_its_site": 0.05, "host_atoms_that_moved_over_0.3_bonds": 0, "Lowdin_charge_e": 1.08, "moment_added_to_the_cell_muB": 0.0, "atoms": ["Zn 0.00 0.00 0.00", "W 2.62 -0.06 0.37", "W -2.62 -0.06 -0.37", "W -0.05 -0.05 2.76", "W 0.05 -0.05 -2.77", "W -1.33 2.17 1.10", "W 1.33 2.17 -1.10", "W 1.29 -2.29 0.87", "W -1.29 -2.29 -0.87", "W -1.28 2.14 -1.62", "W 1.28 2.14 1.62", "W 1.32 -2.34 -1.87", "W -1.32 -2.34 1.87", "W 2.66 -0.07 -2.35", "W -2.66 -0.07 2.35", "W -2.62 -0.07 -3.12", "W 2.62 -0.07 3.12"]}, "in_the_perfect_crystal": {"nearest_atoms": "14 W at 2.75–3.12 Å", "ang_off_its_site": 0.0, "host_atoms_that_moved_over_0.3_bonds": 0, "Lowdin_charge_e": 1.11, "moment_added_to_the_cell_muB": 0.0, "atoms": ["Zn 0.00 0.00 0.00", "W -1.30 -2.24 0.92", "W -2.59 0.00 -0.92", "W 2.59 0.00 0.92", "W 1.30 -2.25 -0.92", "W 1.30 2.25 -0.92", "W -1.30 2.25 0.92", "W 0.00 0.00 -2.76", "W 0.00 0.00 2.76", "W 1.27 -2.20 1.80", "W -1.27 2.20 -1.80", "W -1.27 -2.20 -1.80", "W -2.55 0.00 1.80", "W 2.55 0.00 -1.80", "W 1.27 2.21 1.80"]}}, "run_times": ["PBEsol relaxation of the host alone in the dipole's cell, with a search for lower electronic states, in our DFT code (693 atoms): 180 s on one H200.", "a search of a defect's sites and shapes, with the learned potential PET-MAD, 2 runs (216 to 693 atoms): 57 to 96 s each on 16 vCPUs (AMD EPYC).", "PBEsol relaxation of the defect in the dipole's cell, with a search for lower electronic states, in our DFT code, 4 runs (693 atoms): 169 to 180 s each on one H200.", "PBEsol single point of the host alone in the dipole's cell, on a finer mesh, in our DFT code (693 atoms): 131 s on one H100.", "PBEsol single point of the defect in the dipole's cell, on a finer mesh, in our DFT code (693 atoms): 110 s on one H200.", "r²SCAN single point of the defect in the dipole's cell, with a search for lower electronic states, in our DFT code (693 atoms): 265 s on one H200.", "r²SCAN single point of the host alone in the dipole's cell, with a search for lower electronic states, in our DFT code (693 atoms): 254 s on one H200.", "RPBE single point of the defect in the dipole's cell, with a search for lower electronic states, in our DFT code (693 atoms): 147 s on one H200.", "RPBE single point of the host alone in the dipole's cell, with a search for lower electronic states, in our DFT code (693 atoms): 140 s on one H200.", "PBEsol relaxation of the host alone in the perfect supercell, with a search for lower electronic states, in our DFT code (216 atoms): 1,036 s on 8 vCPUs (AMD EPYC).", "PBEsol relaxation of the defect in the perfect supercell, with a search for lower electronic states, in our DFT code (216 atoms): 1,591 s on 8 vCPUs (AMD EPYC).", "PBEsol single point of the host alone in the perfect supercell, on a finer mesh, in our DFT code (216 atoms): 25 s on one H200.", "PBEsol single point of the defect in the perfect supercell, on a finer mesh, in our DFT code (216 atoms): 26 s on one H200.", "r²SCAN single point of the defect in the perfect supercell, with a search for lower electronic states, in our DFT code (216 atoms): 2,024 s on 8 vCPUs (Intel Xeon).", "r²SCAN single point of the host alone in the perfect supercell, with a search for lower electronic states, in our DFT code (216 atoms): 1,299 s on 8 vCPUs (AMD EPYC).", "RPBE single point of the defect in the perfect supercell, with a search for lower electronic states, in our DFT code (216 atoms): 1,490 s on 8 vCPUs (AMD EPYC).", "RPBE single point of the host alone in the perfect supercell, with a search for lower electronic states, in our DFT code (216 atoms): 767 s on 8 vCPUs (AMD EPYC)."]}